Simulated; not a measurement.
{"formula": "RaLu2F8", "space_group": "C2/m", "property": "elastic stiffness", "method": {"name": "r²SCAN, from the stresses under strains of about 1% with the atoms relaxed, at 0 K", "program": "dft", "known_error": "In our tests of r²SCAN on semiconductors and insulators without moments, the bulk modulus was typically 6% from the measured one (167 crystals), and the shear modulus 4%, mostly too high (57)."}, "notes": ["The constants are the independent ones, in Voigt's notation, with x along a and y in the plane of a and b.", "The first three moduli are a polycrystal's, as Hill's means of Reuss's and Voigt's bounds, and they give the sound speeds and the Debye temperature. The hydrostatic bulk modulus is a single crystal's, in the limit of zero pressure. The minimum conductivity is Cahill's estimate of what vibrations alone would carry in the same solid fully disordered, at high temperature, and isn't the crystal's.", "An elastically stable crystal can still have unstable vibrations.", "The values leave out spin–orbit coupling.", "The remaining notes are on the crystal's structure and ground state.", "Nearly all the compounds of Ra from which the hull is built are copies of like elements' compounds, so a missing competing phase is likelier than usual.", "r²SCAN puts Lu's filled 4f levels above fluorine's 2p band, so a fluoride's gap can be too narrow in r²SCAN. In our tests two Lu fluorides' gaps lay 1.2 to 1.3 eV under those with Y in place of Lu, against 0.2 to 0.3 in HSE06.", "The gap of a halide in r²SCAN is typically 25 to 35% too narrow, by our tests.", "With spin–orbit coupling a gap in r²SCAN is usually too narrow, so it needn't be nearer the real one than the gap without."], "structure": {"cell": {"a": 6.912, "b": 10.515, "c": 4.259, "beta": 98.4}, "sites": [["Ra", "2a", 0, 0, 0], ["Lu", "4h", 0, 0.3253, 0.5], ["F", "4g", 0, 0.2673, 0], ["F", "4i", 0.4003, 0, 0.2328], ["F", "8j", 0.1873, 0.1432, 0.5564]], "relaxed_in": "r²SCAN", "starting_structure": "a guess, made by putting other elements into another crystal's structure, with its cell estimated from like compounds, by learned potentials and a fit to DFT's volumes"}, "values": {"bulk_modulus_GPa": 96.3, "shear_modulus_GPa": 43.4, "young_modulus_GPa": 113, "poisson_ratio": 0.3, "elastically_stable": true, "elastic_constants_GPa": {"C11": 197, "C12": 49.9, "C13": 56.4, "C22": 179, "C23": 63.3, "C33": 165, "C44": 41.2, "C55": 46.9, "C66": 23.9, "C15": 0.0, "C25": -16.4, "C35": -15.9, "C46": -7.8}, "density_g_per_cm3": 7.9, "hydrostatic_bulk_modulus_GPa": 94.9, "bulk_modulus_bounds_GPa": [94.9, 97.8], "shear_modulus_bounds_GPa": [39.6, 47.1], "universal_anisotropy_index": 0.99, "bulk_over_shear_modulus": 2.22, "young_moduli_along_x_y_z_GPa": [171, 147, 132], "linear_compressibilities_along_x_y_z_per_TPa": [3.06, 3.6, 3.88], "longitudinal_sound_speed_km_per_s": 4.42, "transverse_sound_speed_km_per_s": 2.34, "mean_sound_speed_km_per_s": 2.62, "debye_temperature_K": 324, "minimum_lattice_thermal_conductivity_W_per_m_K": 0.88}, "ground_state": {"method": "r²SCAN", "program": "dft", "energy_above_hull_meV_per_atom": 0, "magnetic_order": "none"}, "run_times": {"this_property": ["r²SCAN relaxation in a fixed cell for the elastic constants, 9 runs (11 atoms, 144 k-points): from 17 s to 41 s (both of those: 5 steps) on 16 vCPUs, summing to 3.9 min."]}}